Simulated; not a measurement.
{"material": "P6₃/mmc WS₂(0001) on R-3c LaAlO₃(0001)", "family": "junctions of semiconductors and insulators", "design": {"substrate": "LaAlO3", "film": "WS2", "fit": 1}, "method": "One abrupt interface between two stoichiometric slabs in vacuum, at 0 K, with the film strained to the substrate. Indices are on the axes of each space group's standard setting. Each crystal was relaxed beforehand in r²SCAN+rVV10 in VASP. The learned potential PET-MAD ranked its faces and endings, and with D3 chose the arrangement, and but for magnetic metals and some other magnets set the film's thinning and inner displacements and each slab's far face, which DFT holds as they are. r²SCAN+rVV10 in our DFT code (PAW, 480 eV, dipole correction) relaxed up to 6 Å on each side of the interface, and the same atoms of each slab alone, for up to three pairs of endings. The values are those of the pair with the highest work of separation less the cost of its two cuts, which is the potential's less what the bare slabs gain in DFT. Band edges are those of the unstrained bulk crystals in HSE06, plus any spin–orbit shift from r²SCAN in VASP, lined up by the atoms' potentials in each slab's middle, and followed to the interface along any field there.", "check_against_measurements": {"summary": "The valence offsets were compared with published measurements on 103 pairs, whatever face was measured, and the conduction offsets on 40, many of them derived from measured gaps. They were 0.91 and 0.93 eV off (root mean square). Half of the valence offsets were within 0.38 eV, but 19 missed by over 1 eV, and the worst by 3.9 eV. Sorted afterwards, those with a face that is said to be made neutral by a partly filled plane, or with a warning of a field, did no better than predicting no change, and those with a gap of over 6 eV were about 1.2 eV off. The work and the dipole are unchecked. About a fifth of the library was added after this comparison: most of its magnets, ordered alloys and semimetals, every crystal of over 24 atoms, and those with Pr, Nd or a noble gas.", "properties": {"valence offset": {"bar": "missed, with a mean error in a change of 0.92 eV, against a bar of 0.35 and 1.76 for predicting no change", "least_change_taken_as_resolved": "0.95 eV"}, "conduction offset": {"bar": "missed, with a mean error in a change of 0.70 eV, against a bar of 0.35 and 1.42 for predicting no change", "least_change_taken_as_resolved": "0.95 eV"}}}, "warnings": ["Nothing tests how far the two crystals would react in time, or whether this interface could be grown. Other faces, endings or oxygen contents can give very different values."], "caution": "Some of these results are doubtful; see the notes after them.", "substrate": {"formula": "LaAlO3", "space_group": "R-3c", "lattice_lengths_A": [5.35, 5.35, 13.066], "face": "(0001)", "cells_in_the_ending": 2, "outer_planes_before_relaxing": "LaO₃, Al₂ at 1.1 Å, La₂O₆ at 2.2 Å", "on_the_relaxed_bare_face": "each element's outermost atom lies at a depth of 0.0 Å for O, 0.2 Å for La and 1.4 Å for Al", "hse06_gap_eV": 5.24, "r2scan_rvv10_gap_without_spin_orbit_coupling_eV": 4.34, "spin_orbit_coupling_included": true, "bare_ionisation_energy_eV": 7.07, "bare_electron_affinity_eV": 1.82}, "film": {"formula": "WS2", "space_group": "P6_3/mmc", "lattice_lengths_A": [3.167, 3.167, 12.419], "face": "(0001)", "cells_in_the_ending": 1, "outer_planes_before_relaxing": "S, W at 1.6 Å", "on_the_relaxed_bare_face": "each element's outermost atom lies at a depth of 0.0 Å for S and 1.6 Å for W", "note": "The lattice lengths are the unstrained crystal's, and the bare levels the strained film's.", "hse06_gap_eV": 1.5, "r2scan_rvv10_gap_without_spin_orbit_coupling_eV": 1.11, "spin_orbit_coupling_included": true, "bare_ionisation_energy_eV": 5.31, "bare_electron_affinity_eV": 3.81}, "fit": "6 cells of WS₂(0001) on 2 of LaAlO₃(0001), with [1-100] along [2-1-10], in 49.6 Å² and 162 atoms; the film is strained by −2.5% and −2.5% in the plane and +1.8% along its normal", "values": {"valence_offset_eV": 1.79, "conduction_offset_eV": -1.95, "work_of_separation_J_per_m2": 0.38, "shortest_distance_across_A": 2.99, "interface_dipole_eV": 0.03, "alignment": "straddling (type I), with the lower conduction edge in WS₂ and the higher valence edge in WS₂"}, "standard_errors": {}, "definitions": {"valence_offset_eV": "The film's valence edge less the substrate's.", "conduction_offset_eV": "The film's conduction edge less the substrate's.", "work_of_separation_J_per_m2": "The energy to part the interface into two relaxed slabs, with the film still strained.", "shortest_distance_across_A": "The shortest distance between an atom of the substrate and one of the film.", "interface_dipole_eV": "How far joining raises the film's levels against the substrate's, from where a common vacuum level puts them."}, "search": ["the learned potential PET-MAD, with D3's dispersion, relaxed 32 placings, and has a work of separation of 0.50 J/m² for this one", "LaAlO₃(0001) is made neutral by a partly filled outer plane, and ends, before relaxing and in 2 cells of its face, in LaO₃, Al₂ at 1.1 Å, La₂O₆ at 2.2 Å", "WS₂ ends, before relaxing and in one cell of its face, in S, W at 1.6 Å"], "other_endings": [], "bonding": "shortest distance across 2.99 Å (S–O, the film's atom first); contacts within 1.17 times their covalent radii and 0.7 Å of both atoms' shortest: S–La 6.1 per nm² at 3.23–3.34 Å", "structure": {"cell_A": [[-2.675, 4.633, 0.0], [-8.024, -4.633, 0.0], [0.0, 0.0, 60.48]], "symbols": "La O O O Al Al La O O O La O O O Al Al La O O O La O O O Al Al La O O O La O O O Al Al La O O O La O O O Al Al La O O O La O O O Al Al La O O O La O O O Al Al La O O O La O O O Al Al La O O O La O O O Al Al O O La O S W S S W S S W S S W S S W S S W S S W S S W S S W S S W S S W S S W S S W S S W S S W S S W S S W S S W S S W S S W S S W S S W S S W S S W S", "substrate_atoms": 90, "positions_from_the_learned_potential_A": [[-5.33, -2.93, 8.19], [-9.3, -0.27, 8.49], [-6.59, -0.94, 8.35], [-5.95, 2.6, 7.93], [-5.38, 3.04, 9.47], [-8.06, -1.29, 9.37], [-10.66, -0.0, 10.35], [-4.15, -2.18, 10.39], [-6.78, -2.53, 10.33], [-7.77, -0.01, 10.6], [-5.39, -0.01, 10.43], [-9.33, -2.22, 10.35], [-4.11, 2.17, 10.32], [-2.52, -0.04, 10.27], [-5.38, -3.07, 11.51], [-2.65, 1.53, 11.32], [-2.63, -1.51, 12.6], [-9.31, 0.68, 12.59], [-6.61, 1.01, 12.62], [-5.56, -1.49, 12.52], [-8.07, -1.58, 12.56], [-3.94, 0.64, 12.51], [-1.3, 0.87, 12.55], [-2.8, 3.09, 12.51], [-8.02, -4.63, 13.63], [-5.36, 0.02, 13.64], [-5.35, -3.09, 14.73], [-1.41, -0.64, 14.73], [-4.09, -0.9, 14.73], [-5.2, 1.54, 14.73], [-2.67, 1.54, 14.73], [-6.76, -0.64, 14.73], [-9.44, -0.9, 14.73], [-7.87, -3.09, 14.73], [-2.67, -1.54, 15.81], [-8.02, -1.54, 15.81], [-2.67, 4.63, 16.9], [-6.61, 2.19, 16.9], [-3.94, 2.45, 16.9], [-2.83, -0.0, 16.9], [-5.35, -0.0, 16.9], [-1.26, 2.19, 16.9], [-6.61, -2.19, 16.9], [-8.17, -0.0, 16.9], [-5.35, -3.09, 17.99], [-2.67, 1.54, 17.99], [-2.67, -1.54, 19.08], [-6.76, -3.73, 19.08], [-1.41, 0.64, 19.08], [-2.52, 3.09, 19.08], [-8.02, -1.54, 19.08], [-4.09, 0.9, 19.08], [-6.76, 0.64, 19.08], [-5.2, -1.54, 19.08], [-0.0, -0.0, 20.17], [-5.35, -0.0, 20.17], [-5.35, -3.09, 21.26], [-3.94, 3.73, 21.26], [-9.29, -0.64, 21.26], [-8.17, -3.09, 21.26], [-2.67, 1.54, 21.26], [-6.61, -0.9, 21.26], [-3.94, -0.64, 21.26], [-5.5, 1.54, 21.26], [-5.34, 3.07, 22.36], [-8.03, -1.55, 22.36], [-7.98, -4.59, 23.42], [-4.09, -2.18, 23.47], [-6.72, -2.41, 23.44], [-7.9, 0.0, 23.47], [-5.39, -0.02, 23.38], [-1.4, 2.41, 23.39], [-4.09, 2.06, 23.35], [-2.45, -0.06, 23.47], [-5.38, -3.08, 24.66], [-2.65, 1.52, 24.48], [-5.31, 3.09, 25.57], [-9.39, 0.66, 25.63], [-6.59, 0.91, 25.65], [-5.51, -1.52, 25.74], [-8.08, -1.54, 25.66], [-3.89, 0.62, 25.56], [-1.23, 1.0, 25.65], [-2.94, 3.11, 25.35], [-2.67, 4.38, 26.6], [-5.32, 0.06, 26.49], [-1.49, -0.64, 27.58], [-4.8, 0.57, 28.02], [-2.7, 1.39, 27.93], [-9.46, -1.28, 27.49], [-7.05, -0.19, 52.55], [-5.27, -0.19, 50.96], [-7.05, -0.19, 49.37], [-5.27, -0.19, 46.31], [-7.05, -0.19, 44.72], [-5.27, -0.19, 43.14], [-7.05, -0.19, 39.98], [-5.26, -0.19, 38.39], [-7.05, -0.19, 36.81], [-3.49, -0.2, 33.79], [-5.28, -0.2, 32.2], [-3.48, -0.21, 30.63], [-1.7, 2.9, 52.55], [-7.95, -1.74, 50.96], [-1.7, 2.9, 49.37], [-7.94, -1.74, 46.31], [-1.7, 2.9, 44.72], [-7.94, -1.74, 43.14], [-1.7, 2.9, 39.98], [-7.94, -1.74, 38.39], [-1.7, 2.9, 36.81], [-6.16, -1.74, 33.79], [-7.94, -1.74, 32.2], [-6.16, -1.74, 30.6], [-7.05, -3.28, 52.55], [-7.95, 1.35, 50.96], [-7.05, -3.28, 49.37], [-7.94, 1.35, 46.31], [-7.05, -3.28, 44.72], [-7.94, 1.35, 43.14], [-7.05, -3.28, 39.98], [-7.94, 1.35, 38.39], [-7.05, -3.28, 36.81], [-6.17, 1.34, 33.79], [-7.95, 1.35, 32.2], [-6.17, 1.35, 30.62], [-4.38, 1.36, 52.55], [-2.6, 1.35, 50.96], [-4.38, 1.35, 49.37], [-2.59, 1.35, 46.31], [-4.37, 1.35, 44.72], [-2.59, 1.35, 43.14], [-4.37, 1.35, 39.98], [-2.59, 1.35, 38.39], [-4.37, 1.35, 36.81], [-0.81, 1.34, 33.79], [-2.59, 1.34, 32.22], [-0.81, 1.34, 30.61], [-1.7, -0.19, 52.55], [-2.6, 4.44, 50.96], [-1.7, -0.19, 49.37], [-2.59, 4.44, 46.31], [-1.7, -0.19, 44.72], [-2.59, 4.44, 43.14], [-1.7, -0.19, 39.98], [-2.59, 4.44, 38.39], [-1.7, -0.19, 36.81], [-8.84, -0.2, 33.79], [-2.59, 4.43, 32.2], [-8.84, -0.19, 30.61], [-4.38, -1.73, 52.55], [-5.27, 2.9, 50.96], [-4.38, -1.73, 49.37], [-5.27, 2.9, 46.31], [-4.37, -1.74, 44.72], [-5.27, 2.89, 43.14], [-4.37, -1.74, 39.98], [-5.26, 2.89, 38.39], [-4.37, -1.74, 36.81], [-3.48, 2.89, 33.79], [-5.27, 2.88, 32.21], [-3.49, 2.88, 30.63]], "relaxed_positions_A": [[-5.33, -2.93, 8.19], [-9.3, -0.27, 8.49], [-6.59, -0.94, 8.35], [-5.95, 2.6, 7.93], [-5.38, 3.04, 9.47], [-8.06, -1.29, 9.37], [-10.66, -0.0, 10.35], [-4.15, -2.18, 10.39], [-6.78, -2.53, 10.33], [-7.77, -0.01, 10.6], [-5.39, -0.01, 10.43], [-9.33, -2.22, 10.35], [-4.11, 2.17, 10.32], [-2.52, -0.04, 10.27], [-5.38, -3.07, 11.51], [-2.65, 1.53, 11.32], [-2.63, -1.51, 12.6], [-9.31, 0.68, 12.59], [-6.61, 1.01, 12.62], [-5.56, -1.49, 12.52], [-8.07, -1.58, 12.56], [-3.94, 0.64, 12.51], [-1.3, 0.87, 12.55], [-2.8, 3.09, 12.51], [-8.02, -4.63, 13.63], [-5.36, 0.02, 13.64], [-5.35, -3.09, 14.73], [-1.41, -0.64, 14.73], [-4.09, -0.9, 14.73], [-5.2, 1.54, 14.73], [-2.67, 1.54, 14.73], [-6.76, -0.64, 14.73], [-9.44, -0.9, 14.73], [-7.87, -3.09, 14.73], [-2.67, -1.54, 15.81], [-8.02, -1.54, 15.81], [-2.67, 4.63, 16.9], [-6.61, 2.19, 16.9], [-3.94, 2.45, 16.9], [-2.83, 0.0, 16.9], [-5.35, 0.0, 16.9], [-1.26, 2.19, 16.9], [-6.61, -2.19, 16.9], [-8.17, 0.0, 16.9], [-5.35, -3.09, 17.99], [-2.67, 1.54, 17.99], [-2.67, -1.54, 19.08], [-6.76, -3.73, 19.08], [-1.41, 0.64, 19.08], [-2.52, 3.09, 19.08], [-8.02, -1.54, 19.08], [-4.09, 0.9, 19.08], [-6.76, 0.64, 19.08], [-5.2, -1.54, 19.08], [0.0, 0.0, 20.17], [-5.35, 0.0, 20.17], [-5.35, -3.09, 21.26], [-3.94, 3.73, 21.26], [-9.29, -0.64, 21.26], [-8.17, -3.09, 21.26], [-2.67, 1.54, 21.26], [-6.61, -0.9, 21.26], [-3.94, -0.64, 21.26], [-5.5, 1.54, 21.26], [-5.34, 3.07, 22.36], [-8.03, -1.55, 22.36], [-7.98, -4.6, 23.42], [-4.09, -2.18, 23.48], [-6.73, -2.41, 23.46], [-7.91, 0.0, 23.48], [-5.39, -0.03, 23.39], [-1.4, 2.41, 23.4], [-4.09, 2.07, 23.37], [-2.46, -0.06, 23.48], [-5.38, -3.08, 24.66], [-2.65, 1.52, 24.49], [-5.32, 3.09, 25.59], [-9.39, 0.66, 25.64], [-6.59, 0.9, 25.65], [-5.5, -1.52, 25.75], [-8.06, -1.54, 25.66], [-3.88, 0.62, 25.59], [-1.23, 1.0, 25.67], [-2.94, 3.1, 25.38], [-2.67, 4.39, 26.61], [-5.32, 0.06, 26.51], [-1.47, -0.64, 27.6], [-4.82, 0.6, 28.04], [-2.69, 1.41, 27.87], [-9.46, -1.26, 27.51], [-7.05, -0.2, 52.8], [-5.27, -0.2, 51.21], [-7.05, -0.2, 49.62], [-5.26, -0.2, 46.56], [-7.05, -0.2, 44.97], [-5.26, -0.2, 43.38], [-7.04, -0.2, 40.23], [-5.26, -0.2, 38.64], [-7.04, -0.2, 37.05], [-3.47, -0.19, 33.81], [-5.25, -0.18, 32.21], [-3.46, -0.21, 30.63], [-1.7, 2.89, 52.8], [-7.94, -1.74, 51.21], [-1.7, 2.89, 49.62], [-7.94, -1.75, 46.56], [-1.7, 2.89, 44.97], [-7.94, -1.75, 43.38], [-1.69, 2.89, 40.23], [-7.94, -1.75, 38.64], [-1.69, 2.89, 37.05], [-6.14, -1.73, 33.8], [-7.92, -1.72, 32.2], [-6.13, -1.73, 30.61], [-7.05, -3.29, 52.8], [-7.94, 1.35, 51.21], [-7.05, -3.29, 49.62], [-7.94, 1.34, 46.56], [-7.05, -3.29, 44.97], [-7.94, 1.34, 43.38], [-7.04, -3.29, 40.23], [-7.94, 1.34, 38.64], [-7.04, -3.29, 37.05], [-6.14, 1.35, 33.81], [-7.92, 1.36, 32.21], [-6.15, 1.36, 30.62], [-4.38, 1.35, 52.8], [-2.59, 1.35, 51.21], [-4.38, 1.35, 49.62], [-2.59, 1.34, 46.56], [-4.37, 1.34, 44.97], [-2.59, 1.34, 43.38], [-4.37, 1.34, 40.23], [-2.59, 1.34, 38.64], [-4.37, 1.34, 37.05], [-0.78, 1.36, 33.8], [-2.57, 1.35, 32.22], [-0.78, 1.36, 30.62], [-1.7, -0.2, 52.8], [-2.59, 4.43, 51.21], [-1.7, -0.2, 49.62], [-2.59, 4.43, 46.56], [-1.7, -0.2, 44.97], [-2.59, 4.43, 43.38], [-1.69, -0.2, 40.23], [-2.59, 4.43, 38.64], [-1.69, -0.2, 37.05], [-8.81, -0.19, 33.8], [-2.56, 4.44, 32.21], [-8.81, -0.18, 30.61], [-4.38, -1.74, 52.8], [-5.27, 2.89, 51.21], [-4.38, -1.74, 49.62], [-5.26, 2.89, 46.56], [-4.37, -1.75, 44.97], [-5.26, 2.89, 43.38], [-4.37, -1.75, 40.23], [-5.26, 2.89, 38.64], [-4.37, -1.74, 37.05], [-3.46, 2.9, 33.81], [-5.25, 2.89, 32.22], [-3.47, 2.9, 30.63]], "largest_force_eV_per_A": 0.019}, "notes_on_the_results": {"warnings": ["LaAlO₃'s bare levels, and so the dipole, are those of its partly filled plane, and may be far from a real surface's. So may the line-up, where the crystals hardly bond.", "The joined cell has rearranged, moving an atom of W in WS₂ by 1.8 Å, and another search could end elsewhere.", "Alone, the slab of WS₂ has rearranged, moving an atom of W by 1.8 Å, much as in the joined cell. Its bare levels are that slab's, and the work is measured against it."]}, "run_times": ["structure search with the learned potential PET-MAD and D3 (162 atoms): 566 s on 16 vCPUs (AMD EPYC).", "r²SCAN+rVV10 potentials and edges of a bulk crystal in our DFT code, 2 runs (6 to 10 atoms): 7 to 9 s each on 16 vCPUs (AMD EPYC, Intel Xeon).", "HSE06 band edges of a bulk crystal in our DFT code, 2 runs (6 to 10 atoms): 6 to 10 s each on 16 vCPUs (AMD EPYC).", "r²SCAN+rVV10 relaxation of a slab in our DFT code, 3 runs (72 to 162 atoms): 65 to 613 s each on 16 vCPUs (AMD EPYC, Intel Xeon).", "r²SCAN+rVV10 single point of a slab in our DFT code, 3 runs (72 to 162 atoms): 36 to 163 s each on 16 vCPUs (AMD EPYC, Intel Xeon)."]}